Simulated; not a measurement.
{"subject": "Diffusion of Ta along the Σ5 (210)[001] symmetric tilt boundary of Rh (fcc)", "series": ["Solutes and the host's own atoms diffusing along the Σ5 (210)[001] symmetric tilt boundary of Rh (fcc), in which the moving element changes", "Diffusion of Ta along grain boundaries of Rh (fcc), in which the boundary changes", "Diffusion of Ta along the Σ5 (210)[001] symmetric tilt boundary of metals, in which the host changes"], "method": "Plane-wave PAW r²SCAN, at a cutoff of 450 eV, with no spin–orbit coupling, zero-point energy, tunnelling or entropy. The periodic cell has 150 sites and one defect, 8.5 Å from its images. Its size is fixed, as are the atoms at its second boundary, 13.1 Å away. The perfect crystal's cell has 108 sites, and meshes that are about as dense. A learned potential proposed the defect's forms and the hops between them, some of several atoms at once, within about 4.5 Å of the boundary. An optimiser of ours then relaxed on r²SCAN's forces the forms that might be lowest, and the forms and saddles of the lowest routes, aiming at 0.03 eV/Å, on 5 k-points and with a Gaussian smearing of 0.25 eV. Those runs had no spin. It passed by those of the host's hops that the potential, corrected by the case's DFT results, put about 0.3 eV or more under their route's top. Hops in which atoms pass from site to site in a ring round the cell were left out. Each relaxed hop was traced from end to end, in steps that move no atom by more than about 1 Å, so a short one may have no points but its ends and its top. No frequencies were calculated. Each energy is a single point on 25 k-points, with a search for lower electronic states, extrapolated from a smearing of 0.15 eV. There the program solves a few k-points and interpolates to the rest, and the search's trials take a coarser mesh. The other methods are such single points on r²SCAN's deciding structures, on 25 k-points, scaled to their own volume of Rh: PBEsol (360 eV, lengths × 0.9943) and RPBE (360 eV, lengths × 1.0142). Lengths, charges and moments are r²SCAN's. A route is a chain of hops that carries Ta on without end, at least partly along the named direction, and its migration barrier is its highest point over that defect's lowest form. A guest and its vacancy or extra atom travel together, within about half the cell's width, so routes on which they part are left out. Each activation energy counts from the lowest state in its own cell, so where the boundary binds the mover it can have a higher one than the crystal and still carry more. An activation energy adds the cost of forming that defect from the lowest state of Ta in the same cell, with the host's atoms taken from or given to the perfect crystal.", "known_errors": "In random cases without a gap, a second search, twice as hard and on another potential, changed the easiest direction's value by 0.03 eV on average (2% of the mean value), and by over 0.1 eV in 4 of 32, and the other direction's by 0.02 eV on average (1% of the mean value), and by over 0.1 eV in 3 of 32. In tests, mostly of metals' grain boundaries, a new search in a cell of about twice the area changed the easiest direction's value by 0.15 eV on average (8% of the mean value), and by over 0.1 eV in 7 of 12, and the other direction's by 0.13 eV on average (6% of the mean value), and by over 0.1 eV in 3 of 11. One ordered boundary or interface at 0 K isn't a real one, which is more disordered and has many routes.", "lab_check": "This sort missed its lab check, of activation energies in metals. Differences between guests in one metal were off by 0.41 eV, or 148% of their measured size. Differences between metals' self-diffusion were off by 0.50 eV, or 54% of their measured size. Most guests' measurements are of the triple product, which includes segregation, and were compared with the route's top over the guest in the perfect crystal. The median of three of our higher-energy boundaries stood for a polycrystal. Each was taken in its easiest direction, though a real polycrystal needs the harder ones too.", "clean_boundary": {"method": "r²SCAN", "crystal": "fcc", "sigma": 5, "disorientation_deg": 36.87, "energy_J_m2": 1.457, "excess_volume_A": 0.38, "work_of_separation_J_m2": 4.15, "roomiest_hole_radius_A": 2.2, "roomiest_hole_radius_in_the_bulk_A": 1.9, "repeat_in_coincidence_cells": 1, "found_by": "A search of 1,798 trials on interatomic potentials, ranked by the learned PET-MAD, varied the grains' slide, the boundary's number of atoms and its repeat, at the crystal's composition. r²SCAN relaxed the lowest candidates, and this is the lowest of those that ended soundly, or the simplest that ties with it."}, "in_the_perfect_crystal": [{"defect": "Ta on a site", "searched": {"PET-MAD": {"starts": 5, "forms": 1}, "r²SCAN": {"forms": 1}}, "forms": [{"form": "A", "Ta": {"neighbours_A": {"Rh": [2.69, 2.69, 2.69, 2.69, 2.69, 2.69, 2.69, 2.69, 2.69, 2.69, 2.69, 2.69]}, "next_atom_beyond_those_A": 3.8, "Voronoi_volume_A3": 13.7, "from_the_nearest_Rh_site_A": 0.0, "Bader_charge_e": 1.62}, "over_the_lowest_form_eV": {"r²SCAN": 0.0}}], "lowest_form_over_the_lowest_state_of_Ta_here_eV": {"r²SCAN": 0.0, "PBEsol": 0.0, "RPBE": 0.0}}, {"defect": "Ta in place of Rh, with one Rh vacancy", "searched": {"PET-MAD": {"starts": 20, "forms": 7, "paths": 21}, "r²SCAN": {"forms": 5, "paths": 2, "further_tops_looked_at": 3}}, "forms": [{"form": "A", "Ta": {"neighbours_A": {"Rh": [2.67, 2.67, 2.67, 2.67, 2.69, 2.69, 2.7, 2.7, 2.7, 2.71, 2.71, 2.74]}, "next_atom_beyond_those_A": 3.77, "Voronoi_volume_A3": 13.8, "from_the_nearest_Rh_site_A": 0.05, "Bader_charge_e": 1.63}, "emptiest_Rh_site_before_it_was_emptied": {"neighbours_A": {"Rh": [2.69, 2.69, 2.69, 2.69, 2.69, 2.69, 2.69, 2.69, 2.69, 2.69, 2.69, 2.69]}, "next_atom_beyond_those_A": 3.8, "Voronoi_volume_A3": 13.7}, "nearest_atom_to_that_site_now_A": 2.63, "Ta_to_that_A": 5.33, "over_the_lowest_form_eV": {"r²SCAN": 0.0}}, {"form": "B", "Ta": {"neighbours_A": {"Rh": [2.69, 2.69, 2.69, 2.69, 2.69, 2.69, 2.69, 2.69, 2.69, 2.69, 2.69, 2.69]}, "next_atom_beyond_those_A": 3.8, "Voronoi_volume_A3": 13.8, "from_the_nearest_Rh_site_A": 0.0, "Bader_charge_e": 1.63}, "emptiest_Rh_site_before_it_was_emptied": {"neighbours_A": {"Rh": [2.69, 2.69, 2.69, 2.69, 2.69, 2.69, 2.69, 2.69, 2.69, 2.69, 2.69, 2.69]}, "next_atom_beyond_those_A": 3.8, "Voronoi_volume_A3": 13.7}, "nearest_atom_to_that_site_now_A": 2.62, "Ta_to_that_A": 7.11, "over_the_lowest_form_eV": {"r²SCAN": 0.07}}, {"form": "C", "Ta": {"neighbours_A": {"Rh": [2.63, 2.63, 2.63, 2.63, 2.69, 2.69, 2.72, 2.72, 2.72, 2.72, 2.74]}, "next_atom_beyond_those_A": 3.7, "Voronoi_volume_A3": 14.8, "from_the_nearest_Rh_site_A": 0.08, "Bader_charge_e": 1.62}, "emptiest_Rh_site_before_it_was_emptied": {"neighbours_A": {"Rh": [2.69, 2.69, 2.69, 2.69, 2.69, 2.69, 2.69, 2.69, 2.69, 2.69, 2.69, 2.69]}, "next_atom_beyond_those_A": 3.8, "Voronoi_volume_A3": 13.7}, "nearest_atom_to_that_site_now_A": 2.6, "Ta_to_that_A": 2.6, "over_the_lowest_form_eV": {"r²SCAN": 0.15}}, {"form": "D", "Ta": {"neighbours_A": {"Rh": [2.68, 2.68, 2.68, 2.68, 2.69, 2.69, 2.69, 2.69, 2.69, 2.69, 2.71, 2.71]}, "next_atom_beyond_those_A": 3.79, "Voronoi_volume_A3": 13.8, "from_the_nearest_Rh_site_A": 0.0, "Bader_charge_e": 1.62}, "emptiest_Rh_site_before_it_was_emptied": {"neighbours_A": {"Rh": [2.69, 2.69, 2.69, 2.69, 2.69, 2.69, 2.69, 2.69, 2.69, 2.69, 2.69, 2.69]}, "next_atom_beyond_those_A": 3.8, "Voronoi_volume_A3": 13.7}, "nearest_atom_to_that_site_now_A": 2.64, "Ta_to_that_A": 4.65, "over_the_lowest_form_eV": {"r²SCAN": 0.18}}], "lowest_form_over_the_lowest_state_of_Ta_here_eV": {"r²SCAN": 1.7, "PBEsol": 1.94, "RPBE": 1.59}, "main_hops": [{"hop": 1, "between_forms": ["C", "C"], "atoms_that_move_A": [["Ta", 2.52]], "Ta_at_the_top": {"neighbours_A": {"Rh": [2.45, 2.45, 2.45, 2.45, 2.92, 2.92, 2.92, 2.92]}, "next_atom_beyond_those_A": 3.52, "Voronoi_volume_A3": 17.2, "Bader_charge_e": 1.61}, "top_over_its_two_ends_eV": {"r²SCAN": [1.72, 1.72]}, "top_over_the_lowest_form_eV": {"r²SCAN": 1.88}}, {"hop": 2, "between_forms": ["C", "D"], "atoms_that_move_A": [["Rh", 2.62]], "Rh_at_the_top": {"neighbours_A": {"Rh": [2.46, 2.47, 2.47, 2.47, 2.88, 2.89, 2.9, 2.93]}, "next_atom_beyond_those_A": 3.48, "Voronoi_volume_A3": 17.2, "Bader_charge_e": 0.06}, "top_over_its_two_ends_eV": {"r²SCAN": [1.86, 1.83]}, "top_over_the_lowest_form_eV": {"r²SCAN": 2.01}}], "lowest_route_in_any_direction": {"hops_in_a_repeat": 7, "repeat_A": 2.69, "highest_hop": 2, "migration_barrier_eV": {"r²SCAN": 2.01, "PBEsol": 2.12, "RPBE": 1.86}}}, {"defect": "Ta as an interstitial, or on a site beside an interstitial Rh atom", "not_calculated": "The learned potential put this defect's forms, and any routes that it found, over 1 eV above another's."}], "at_the_boundary": [{"defect": "Ta on a site", "searched": {"PET-MAD": {"starts": 27, "forms": 11}, "r²SCAN": {"forms": 8}}, "forms": [{"form": "A", "Ta": {"height_A": 2.69, "neighbours_A": {"Rh": [2.6, 2.6, 2.67, 2.68, 2.69, 2.71, 2.73, 2.73, 2.74, 2.74, 2.77, 2.82]}, "next_atom_beyond_those_A": 3.66, "Voronoi_volume_A3": 14.0, "from_the_nearest_Rh_site_A": 0.09, "Bader_charge_e": 1.62}, "over_the_lowest_form_eV": {"r²SCAN": 0.0}}, {"form": "B", "Ta": {"height_A": 1.65, "neighbours_A": {"Rh": [2.62, 2.65, 2.65, 2.68, 2.68, 2.73, 2.73, 2.76, 2.83, 2.83, 2.83]}, "next_atom_beyond_those_A": 3.48, "Voronoi_volume_A3": 15.2, "from_the_nearest_Rh_site_A": 0.14, "Bader_charge_e": 1.62}, "over_the_lowest_form_eV": {"r²SCAN": 0.06}}, {"form": "C", "Ta": {"height_A": 1.74, "neighbours_A": {"Rh": [2.63, 2.64, 2.64, 2.68, 2.68, 2.73, 2.73, 2.75, 2.82, 2.82, 2.82]}, "next_atom_beyond_those_A": 3.49, "Voronoi_volume_A3": 15.2, "from_the_nearest_Rh_site_A": 0.13, "Bader_charge_e": 1.62}, "over_the_lowest_form_eV": {"r²SCAN": 0.07}}], "lowest_form_over_the_lowest_state_of_Ta_here_eV": {"r²SCAN": 0.0, "PBEsol": 0.0, "RPBE": 0.0}}, {"defect": "Ta in place of Rh, with one Rh vacancy", "searched": {"PET-MAD": {"starts": 252, "forms": 236, "paths": 581}, "r²SCAN": {"forms": 23, "paths": 18, "further_tops_looked_at": 18}}, "forms": [{"form": "A", "Ta": {"height_A": 0.73, "neighbours_A": {"Rh": [2.67, 2.68, 2.68, 2.73, 2.73, 2.76, 2.78, 2.78, 2.93]}, "next_atom_beyond_those_A": 3.5, "Voronoi_volume_A3": 17.8, "from_the_nearest_Rh_site_A": 0.49, "Bader_charge_e": 1.59}, "emptiest_Rh_site_before_it_was_emptied": {"height_A": 1.15, "neighbours_A": {"Rh": [2.37, 2.58, 2.58, 2.6, 2.6, 2.65, 2.65, 2.78, 2.78, 2.85]}, "next_atom_beyond_those_A": 3.63, "Voronoi_volume_A3": 14.3}, "nearest_atom_to_that_site_now_A": 1.88, "Ta_to_that_A": 1.88, "over_the_lowest_form_eV": {"r²SCAN": 0.0}}, {"form": "B", "Ta": {"height_A": 4.3, "neighbours_A": {"Rh": [2.63, 2.67, 2.68, 2.68, 2.68, 2.69, 2.71, 2.72, 2.72, 2.73, 2.73, 2.77]}, "next_atom_beyond_those_A": 3.57, "Voronoi_volume_A3": 13.9, "from_the_nearest_Rh_site_A": 0.08, "Bader_charge_e": 1.64}, "emptiest_Rh_site_before_it_was_emptied": {"height_A": 1.15, "neighbours_A": {"Rh": [2.37, 2.58, 2.58, 2.6, 2.6, 2.65, 2.65, 2.78, 2.78, 2.85]}, "next_atom_beyond_those_A": 3.63, "Voronoi_volume_A3": 14.3}, "nearest_atom_to_that_site_now_A": 2.1, "Ta_to_that_A": 5.18, "over_the_lowest_form_eV": {"r²SCAN": 0.06}}, {"form": "C", "Ta": {"height_A": 1.44, "neighbours_A": {"Rh": [2.57, 2.66, 2.67, 2.69, 2.7, 2.75, 2.76, 2.93, 3.03, 3.04, 3.19]}, "next_atom_beyond_those_A": 3.29, "Voronoi_volume_A3": 16.6, "from_the_nearest_Rh_site_A": 0.39, "Bader_charge_e": 1.61}, "emptiest_Rh_site_before_it_was_emptied": {"height_A": 1.15, "neighbours_A": {"Rh": [2.37, 2.58, 2.58, 2.6, 2.6, 2.65, 2.65, 2.78, 2.78, 2.85]}, "next_atom_beyond_those_A": 3.63, "Voronoi_volume_A3": 14.3}, "nearest_atom_to_that_site_now_A": 2.06, "Ta_to_that_A": 2.4, "over_the_lowest_form_eV": {"r²SCAN": 0.11}}, {"form": "D", "Ta": {"height_A": 1.58, "neighbours_A": {"Rh": [2.58, 2.66, 2.66, 2.69, 2.69, 2.74, 2.75, 2.87, 2.97, 2.98, 3.25]}, "next_atom_beyond_those_A": 3.4, "Voronoi_volume_A3": 16.5, "from_the_nearest_Rh_site_A": 0.33, "Bader_charge_e": 1.61}, "emptiest_Rh_site_before_it_was_emptied": {"height_A": 1.22, "neighbours_A": {"Rh": [2.37, 2.59, 2.59, 2.6, 2.61, 2.64, 2.64, 2.79, 2.83, 2.83]}, "next_atom_beyond_those_A": 3.64, "Voronoi_volume_A3": 14.4}, "nearest_atom_to_that_site_now_A": 2.06, "Ta_to_that_A": 2.43, "over_the_lowest_form_eV": {"r²SCAN": 0.14}}, {"form": "E", "Ta": {"height_A": 1.74, "neighbours_A": {"Rh": [2.62, 2.63, 2.66, 2.68, 2.68, 2.73, 2.75, 2.76, 2.8, 2.81, 2.81]}, "next_atom_beyond_those_A": 3.47, "Voronoi_volume_A3": 15.1, "from_the_nearest_Rh_site_A": 0.14, "Bader_charge_e": 1.61}, "emptiest_Rh_site_before_it_was_emptied": {"height_A": 1.22, "neighbours_A": {"Rh": [2.37, 2.59, 2.59, 2.6, 2.61, 2.64, 2.64, 2.79, 2.83, 2.83]}, "next_atom_beyond_those_A": 3.64, "Voronoi_volume_A3": 14.4}, "nearest_atom_to_that_site_now_A": 2.1, "Ta_to_that_A": 4.59, "over_the_lowest_form_eV": {"r²SCAN": 0.33}}, {"form": "F", "Ta": {"height_A": 1.21, "neighbours_A": {"Rh": [2.38, 2.57, 2.58, 2.6, 2.61, 2.63, 2.67, 2.75, 2.87, 2.88]}, "next_atom_beyond_those_A": 3.66, "Voronoi_volume_A3": 14.5, "from_the_nearest_Rh_site_A": 0.08, "Bader_charge_e": 1.57}, "emptiest_Rh_site_before_it_was_emptied": {"height_A": 1.22, "neighbours_A": {"Rh": [2.37, 2.59, 2.59, 2.6, 2.61, 2.64, 2.64, 2.79, 2.83, 2.83]}, "next_atom_beyond_those_A": 3.64, "Voronoi_volume_A3": 14.4}, "nearest_atom_to_that_site_now_A": 2.09, "Ta_to_that_A": 3.79, "over_the_lowest_form_eV": {"r²SCAN": 0.39}}, {"form": "G", "Ta": {"height_A": 1.11, "neighbours_A": {"Rh": [2.37, 2.58, 2.59, 2.59, 2.61, 2.63, 2.69, 2.76, 2.85, 2.85]}, "next_atom_beyond_those_A": 3.65, "Voronoi_volume_A3": 14.4, "from_the_nearest_Rh_site_A": 0.11, "Bader_charge_e": 1.57}, "emptiest_Rh_site_before_it_was_emptied": {"height_A": 1.15, "neighbours_A": {"Rh": [2.37, 2.58, 2.58, 2.6, 2.6, 2.65, 2.65, 2.78, 2.78, 2.85]}, "next_atom_beyond_those_A": 3.63, "Voronoi_volume_A3": 14.3}, "nearest_atom_to_that_site_now_A": 2.1, "Ta_to_that_A": 4.56, "over_the_lowest_form_eV": {"r²SCAN": 0.41}}], "lowest_form_over_the_lowest_state_of_Ta_here_eV": {"r²SCAN": 1.02, "PBEsol": 0.98, "RPBE": 0.96}, "main_hops": [{"hop": 1, "between_forms": ["one that isn't listed", "A"], "atoms_that_move_A": [["Rh", 2.61], ["Rh", 2.54], ["Ta", 1.84]], "Ta_at_the_top": {"height_A": 0.71, "neighbours_A": {"Rh": [2.6, 2.68, 2.68, 2.7, 2.72, 2.74, 2.76, 2.78, 2.8, 2.88]}, "next_atom_beyond_those_A": 3.58, "Voronoi_volume_A3": 16.3, "Bader_charge_e": 1.6}, "top_over_the_lowest_form_eV": {"r²SCAN": 1.17}}, {"hop": 2, "between_forms": ["one that isn't listed", "one that isn't listed"], "atoms_that_move_A": [["Rh", 1.93]], "Rh_at_the_top": {"height_A": 1.17, "neighbours_A": {"Rh": [2.44, 2.52, 2.53, 2.62, 2.71, 2.73]}, "next_atom_beyond_those_A": 3.05, "Voronoi_volume_A3": 17.5, "Bader_charge_e": 0.02}, "top_over_the_lowest_form_eV": {"r²SCAN": 1.18}}, {"hop": 3, "between_forms": ["F", "D"], "atoms_that_move_A": [["Rh", 2.67], ["Ta", 2.38]], "Ta_at_the_top": {"height_A": 1.23, "neighbours_A": {"Rh": [2.4, 2.53, 2.58, 2.64, 2.65, 2.74, 2.81, 2.88, 2.95, 3.09]}, "next_atom_beyond_those_A": 3.47, "Voronoi_volume_A3": 15.7, "Bader_charge_e": 1.57}, "top_over_its_two_ends_eV": {"r²SCAN": [0.8, 1.04]}, "top_over_the_lowest_form_eV": {"r²SCAN": 1.19}}, {"hop": 4, "between_forms": ["one that isn't listed", "one that isn't listed"], "atoms_that_move_A": [["Rh", 2.07]], "Rh_at_the_top": {"height_A": 1.17, "neighbours_A": {"Rh": [2.44, 2.52, 2.53, 2.59, 2.73, 2.76]}, "next_atom_beyond_those_A": 3.08, "Voronoi_volume_A3": 17.5, "Bader_charge_e": 0.03}, "top_over_the_lowest_form_eV": {"r²SCAN": 1.2}}, {"hop": 5, "between_forms": ["one that isn't listed", "C"], "atoms_that_move_A": [["Rh", 2.19], ["Rh", 1.94]], "Rh_at_the_top": {"height_A": 1.34, "neighbours_A": {"Rh": [2.47, 2.49, 2.49, 2.55, 2.61, 2.65]}, "next_atom_beyond_those_A": 2.95, "Voronoi_volume_A3": 15.8, "Bader_charge_e": -0.0}, "top_over_the_lowest_form_eV": {"r²SCAN": 1.22}}, {"hop": 6, "between_forms": ["C", "G"], "atoms_that_move_A": [["Rh", 2.52], ["Ta", 2.34]], "Ta_at_the_top": {"height_A": 1.14, "neighbours_A": {"Rh": [2.48, 2.52, 2.54, 2.55, 2.6, 2.75, 2.81, 2.87]}, "next_atom_beyond_those_A": 3.22, "Voronoi_volume_A3": 15.7, "Bader_charge_e": 1.6}, "top_over_its_two_ends_eV": {"r²SCAN": [1.11, 0.81]}, "top_over_the_lowest_form_eV": {"r²SCAN": 1.22}}, {"hop": 7, "between_forms": ["E", "one that isn't listed"], "atoms_that_move_A": [["Rh", 2.59], ["Rh", 2.59]], "Rh_at_the_top": {"height_A": 1.24, "neighbours_A": {"Rh": [2.44, 2.52, 2.53, 2.61, 2.73, 2.75]}, "next_atom_beyond_those_A": 3.08, "Voronoi_volume_A3": 17.5, "Bader_charge_e": 0.02}, "top_over_the_lowest_form_eV": {"r²SCAN": 1.24}}, {"hop": 8, "between_forms": ["one that isn't listed", "one that isn't listed"], "atoms_that_move_A": [["Rh", 2.6]], "Rh_at_the_top": {"height_A": 1.14, "neighbours_A": {"Rh": [2.41, 2.5, 2.54, 2.61, 2.76, 2.79]}, "next_atom_beyond_those_A": 3.14, "Voronoi_volume_A3": 17.8, "Bader_charge_e": 0.04}, "top_over_the_lowest_form_eV": {"r²SCAN": 1.25}}, {"hop": 9, "between_forms": ["E", "D"], "atoms_that_move_A": [["Rh", 2.57], ["Rh", 2.55]], "Rh_at_the_top": {"height_A": 1.17, "neighbours_A": {"Rh": [2.46, 2.47, 2.49, 2.58, 2.65, 2.73, 2.93], "Ta": [2.91]}, "next_atom_beyond_those_A": 3.2, "Voronoi_volume_A3": 15.7, "Bader_charge_e": -0.09}, "top_over_its_two_ends_eV": {"r²SCAN": [0.98, 1.16]}, "top_over_the_lowest_form_eV": {"r²SCAN": 1.31}}], "lowest_route_along_[001]": {"highest_hop": 6, "migration_barrier_eV": {"r²SCAN": 1.22, "PBEsol": 1.36, "RPBE": 1.09}}, "lowest_route_along_[1-20]": {"hops_in_a_repeat": 10, "repeat_A": {"[001]": 1.9, "[1-20]": 4.25}, "highest_hop": 9, "migration_barrier_eV": {"r²SCAN": 1.31, "PBEsol": 1.47, "RPBE": 1.17}}}, {"defect": "Ta as an interstitial, or on a site beside an interstitial Rh atom", "searched": {"PET-MAD": {"starts": 156, "forms": 40, "paths": 1235}, "r²SCAN": {"forms": 22, "paths": 7, "further_tops_looked_at": 25}}, "forms": [{"form": "A", "Ta": {"height_A": 2.65, "neighbours_A": {"Rh": [2.66, 2.66, 2.69, 2.73, 2.73, 2.75, 2.75, 2.76, 2.76, 2.76, 2.82, 2.94, 2.94]}, "next_atom_beyond_those_A": 3.67, "Voronoi_volume_A3": 14.4, "from_the_nearest_Rh_site_A": 0.13, "Bader_charge_e": 1.63}, "Rh_atom_farthest_off_a_site": {"height_A": 0.12, "neighbours_A": {"Rh": [2.37, 2.41, 2.5, 2.5, 2.52, 2.53, 2.59, 2.71, 2.71], "Ta": [2.94]}, "next_atom_beyond_those_A": 3.31, "Voronoi_volume_A3": 12.7, "from_the_nearest_Rh_site_A": 2.03}, "Ta_to_that_A": 2.94, "host_atoms_well_off_their_sites": 1, "over_the_lowest_form_eV": {"r²SCAN": 0.0}}, {"form": "B", "Ta": {"height_A": 2.58, "neighbours_A": {"Rh": [2.66, 2.66, 2.68, 2.7, 2.7, 2.74, 2.74, 2.75, 2.76, 2.76, 2.8, 2.89, 3.02]}, "next_atom_beyond_those_A": 3.67, "Voronoi_volume_A3": 14.3, "from_the_nearest_Rh_site_A": 0.11, "Bader_charge_e": 1.63}, "Rh_atom_farthest_off_a_site": {"height_A": 0.0, "neighbours_A": {"Rh": [2.37, 2.4, 2.51, 2.51, 2.51, 2.51, 2.58, 2.69, 2.69]}, "next_atom_beyond_those_A": 3.02, "Voronoi_volume_A3": 12.6, "from_the_nearest_Rh_site_A": 2.03}, "Ta_to_that_A": 3.02, "host_atoms_well_off_their_sites": 1, "over_the_lowest_form_eV": {"r²SCAN": 0.04}}, {"form": "C", "Ta": {"height_A": 1.7, "neighbours_A": {"Rh": [2.59, 2.64, 2.66, 2.66, 2.72, 2.72, 2.73, 2.77, 2.8, 2.8, 2.81]}, "next_atom_beyond_those_A": 3.56, "Voronoi_volume_A3": 15.2, "from_the_nearest_Rh_site_A": 0.11, "Bader_charge_e": 1.63}, "Rh_atom_farthest_off_a_site": {"height_A": 0.08, "neighbours_A": {"Rh": [2.36, 2.37, 2.49, 2.49, 2.51, 2.52, 2.58, 2.68, 2.73]}, "next_atom_beyond_those_A": 3.08, "Voronoi_volume_A3": 12.6, "from_the_nearest_Rh_site_A": 2.05}, "Ta_to_that_A": 4.28, "host_atoms_well_off_their_sites": 1, "over_the_lowest_form_eV": {"r²SCAN": 0.1}}, {"form": "D", "Ta": {"height_A": 1.13, "neighbours_A": {"Rh": [2.45, 2.51, 2.53, 2.55, 2.64, 2.65, 2.7, 2.71, 2.83, 2.98, 3.06]}, "next_atom_beyond_those_A": 3.57, "Voronoi_volume_A3": 14.2, "from_the_nearest_Rh_site_A": 0.22, "Bader_charge_e": 1.59}, "Rh_atom_farthest_off_a_site": {"height_A": 0.02, "neighbours_A": {"Rh": [2.37, 2.38, 2.49, 2.51, 2.55, 2.58, 2.71, 2.72], "Ta": [2.53]}, "next_atom_beyond_those_A": 3.05, "Voronoi_volume_A3": 12.7, "from_the_nearest_Rh_site_A": 2.06}, "Ta_to_that_A": 2.53, "host_atoms_well_off_their_sites": 1, "over_the_lowest_form_eV": {"r²SCAN": 0.35}}, {"form": "E", "Ta": {"height_A": 0.04, "neighbours_A": {"Rh": [2.75, 2.75, 2.76, 2.76, 2.8, 2.8, 2.82, 2.88, 2.89, 2.92, 2.93, 2.95, 2.97]}, "next_atom_beyond_those_A": 3.71, "Voronoi_volume_A3": 16.3, "from_the_nearest_Rh_site_A": 0.06, "Bader_charge_e": 1.59}, "Rh_atom_farthest_off_a_site": {"height_A": 0.1, "neighbours_A": {"Rh": [2.38, 2.4, 2.47, 2.49, 2.5, 2.52, 2.56, 2.72], "Ta": [2.76]}, "next_atom_beyond_those_A": 3.0, "Voronoi_volume_A3": 12.6, "from_the_nearest_Rh_site_A": 2.09}, "Ta_to_that_A": 2.76, "host_atoms_well_off_their_sites": 1, "over_the_lowest_form_eV": {"r²SCAN": 0.43}}, {"form": "F", "Ta": {"height_A": 0.25, "neighbours_A": {"Rh": [2.35, 2.46, 2.49, 2.49, 2.5, 2.57, 2.58, 2.8, 2.81, 2.81]}, "next_atom_beyond_those_A": 3.35, "Voronoi_volume_A3": 12.8, "from_the_nearest_Rh_site_A": 2.01, "Bader_charge_e": 1.51}, "over_the_lowest_form_eV": {"r²SCAN": 0.81}}, {"form": "G", "Ta": {"height_A": 1.03, "neighbours_A": {"Rh": [2.48, 2.49, 2.51, 2.55, 2.63, 2.69, 2.75, 2.79, 2.91, 3.1]}, "next_atom_beyond_those_A": 3.4, "Voronoi_volume_A3": 14.8, "from_the_nearest_Rh_site_A": 0.46, "Bader_charge_e": 1.6}, "Rh_atom_farthest_off_a_site": {"height_A": 0.01, "neighbours_A": {"Rh": [2.36, 2.43, 2.54, 2.55, 2.61, 2.63, 2.71, 2.83], "Ta": [2.48]}, "next_atom_beyond_those_A": 3.05, "Voronoi_volume_A3": 13.2, "from_the_nearest_Rh_site_A": 2.07}, "Ta_to_that_A": 2.48, "host_atoms_well_off_their_sites": 2, "over_the_lowest_form_eV": {"r²SCAN": 0.9}}, {"form": "H", "Ta": {"height_A": 0.02, "neighbours_A": {"Rh": [2.47, 2.48, 2.5, 2.53, 2.64, 2.65, 2.86, 2.92, 2.93]}, "next_atom_beyond_those_A": 3.19, "Voronoi_volume_A3": 15.2, "from_the_nearest_Rh_site_A": 1.69, "Bader_charge_e": 1.61}, "Rh_atom_farthest_off_a_site": {"height_A": 0.37, "neighbours_A": {"Rh": [2.36, 2.48, 2.5, 2.51, 2.63, 2.65, 2.66, 2.69, 2.71, 2.97]}, "next_atom_beyond_those_A": 3.59, "Voronoi_volume_A3": 13.6, "from_the_nearest_Rh_site_A": 1.71}, "Ta_to_that_A": 3.76, "host_atoms_well_off_their_sites": 3, "over_the_lowest_form_eV": {"r²SCAN": 1.0}}], "lowest_form_over_the_lowest_state_of_Ta_here_eV": {"r²SCAN": 1.09, "PBEsol": 1.12, "RPBE": 0.97}, "main_hops": [{"hop": 1, "between_forms": ["one that isn't listed", "F"], "atoms_that_move_A": [["Rh", 1.99], ["Ta", 1.96]], "Ta_at_the_top": {"height_A": 0.54, "neighbours_A": {"Rh": [2.37, 2.49, 2.49, 2.54, 2.57, 2.65, 2.66, 2.74, 2.98]}, "next_atom_beyond_those_A": 3.16, "Voronoi_volume_A3": 14.0, "Bader_charge_e": 1.55}, "top_over_the_lowest_form_eV": {"r²SCAN": 1.16}}, {"hop": 2, "between_forms": ["G", "H"], "atoms_that_move_A": [["Rh", 1.84], ["Ta", 1.34], ["Rh", 1.11], ["Rh", 0.87]], "Ta_at_the_top": {"height_A": 0.03, "neighbours_A": {"Rh": [2.39, 2.45, 2.54, 2.55, 2.65]}, "next_atom_beyond_those_A": 2.94, "Voronoi_volume_A3": 16.1, "Bader_charge_e": 1.59}, "top_over_its_two_ends_eV": {"r²SCAN": [0.35, 0.25]}, "top_over_the_lowest_form_eV": {"r²SCAN": 1.25}}, {"hop": 3, "between_forms": ["D", "D"], "atoms_that_move_A": [["Rh", 2.37], ["Rh", 2.37]], "Rh_at_the_top": {"height_A": 0.61, "neighbours_A": {"Rh": [2.38, 2.5, 2.54, 2.63, 2.65, 2.75, 2.76], "Ta": [2.43]}, "next_atom_beyond_those_A": 3.07, "Voronoi_volume_A3": 14.3, "Bader_charge_e": -0.2}, "top_over_its_two_ends_eV": {"r²SCAN": [0.9, 0.9]}, "top_over_the_lowest_form_eV": {"r²SCAN": 1.25}}, {"hop": 4, "between_forms": ["F", "E"], "atoms_that_move_A": [["Ta", 2.72], ["Rh", 2.7]], "Ta_at_the_top": {"height_A": 0.04, "neighbours_A": {"Rh": [2.35, 2.41, 2.42, 2.5, 2.51]}, "next_atom_beyond_those_A": 2.79, "Voronoi_volume_A3": 15.1, "Bader_charge_e": 1.57}, "top_over_its_two_ends_eV": {"r²SCAN": [0.73, 1.12]}, "top_over_the_lowest_form_eV": {"r²SCAN": 1.55}}, {"hop": 5, "between_forms": ["F", "E"], "atoms_that_move_A": [["Rh", 2.59], ["Ta", 2.28]], "Ta_at_the_top": {"height_A": 0.06, "neighbours_A": {"Rh": [2.39, 2.45, 2.46, 2.56, 2.57, 2.76, 2.79, 2.84, 2.84]}, "next_atom_beyond_those_A": 3.22, "Voronoi_volume_A3": 14.6, "Bader_charge_e": 1.56}, "top_over_its_two_ends_eV": {"r²SCAN": [0.82, 1.2]}, "top_over_the_lowest_form_eV": {"r²SCAN": 1.63}}], "lowest_route_along_[001]": {"hops_in_a_repeat": 9, "repeat_A": {"[001]": 3.8, "[1-20]": 0.0}, "highest_hop": 3, "migration_barrier_eV": {"r²SCAN": 1.25, "PBEsol": 1.4, "RPBE": 1.19}}, "lowest_route_along_[1-20]": {"hops_in_a_repeat": 2, "repeat_A": {"[001]": 1.9, "[1-20]": 4.25}, "highest_hop": 5, "migration_barrier_eV": {"r²SCAN": 1.63, "PBEsol": 1.72, "RPBE": 1.48}}}], "result": {"in the perfect crystal": {"carried_in_r²SCAN_by": "Ta in place of Rh, with one Rh vacancy", "activation_energy_eV": {"r²SCAN": 3.71, "PBEsol": 4.05, "RPBE": 3.45}}, "along [001]": {"carried_in_r²SCAN_by": "Ta in place of Rh, with one Rh vacancy", "activation_energy_eV": {"r²SCAN": 2.24, "PBEsol": 2.35, "RPBE": 2.05}}, "along [1-20]": {"carried_in_r²SCAN_by": "Ta in place of Rh, with one Rh vacancy", "activation_energy_eV": {"r²SCAN": 2.33, "PBEsol": 2.45, "RPBE": 2.13}}, "segregation_energy_eV_negative_if_bound": {"r²SCAN": -0.1, "PBEsol": -0.12, "RPBE": -0.09}, "easiest_top_over_the_lowest_state_in_the_perfect_crystal_eV": {"r²SCAN": 2.15, "PBEsol": 2.22, "RPBE": 1.96}, "easiest_direction_less_the_perfect_crystal_eV": {"r²SCAN": -1.47, "PBEsol": -1.71, "RPBE": -1.4}, "agreement": "The methods agree on the sign. In r²SCAN, PBEsol and RPBE the activation energy is lower along the boundary. They span 0.31 eV, or 18% of the largest.", "with_the_segregation_energy_counted": {"about": "That difference plus the segregation energy is the change in the activation energy of the flux of Ta, while it's dilute and in equilibrium with the perfect crystal. A strongly bound one soon fills its sites, and then gains less.", "easiest_direction_less_the_perfect_crystal_eV": {"r²SCAN": -1.56, "PBEsol": -1.83, "RPBE": -1.49}, "agreement": "The methods agree on the sign. In r²SCAN, PBEsol and RPBE that flux has a lower activation energy along the boundary. They span 0.34 eV, or 19% of the largest."}, "log10_rates": {"about": "The common logarithm of (kT/h) exp(−E/kT), per second, with that activation energy as E. The prefactor is assumed, and entropies and correlation are left out, so it may be off by a few powers of ten.", "at_100_C": {"easiest direction": {"r²SCAN": -17.4, "PBEsol": -18.8, "RPBE": -14.8, "spread": 4.0}, "perfect crystal": {"r²SCAN": -37.2, "PBEsol": -41.8, "RPBE": -33.7, "spread": 8.1}}, "at_400_C": {"easiest direction": {"r²SCAN": -3.6, "PBEsol": -4.4, "RPBE": -2.2, "spread": 2.2}, "perfect crystal": {"r²SCAN": -14.6, "PBEsol": -17.2, "RPBE": -12.7, "spread": 4.5}}}}, "structures": {"of": "Ta in place of Rh, with one Rh vacancy, at the boundary, relaxed in r²SCAN", "cell_A": [[9.5016, -4.2492, 0.0], [0.0, 8.4984, 0.0], [0.0, 0.0, 26.248]], "boundary_at_z_A": 13.12, "symbols": "Rh Rh Rh Rh Rh Rh Rh Rh Rh Rh Rh Rh Rh Rh Rh Rh Rh Rh Rh Rh Rh Rh Rh Rh Rh Rh Rh Rh Rh Rh Rh Rh Rh Rh Rh Rh Rh Rh Rh Rh Rh Rh Rh Rh Rh Rh Rh Rh Rh Rh Rh Rh Rh Rh Rh Rh Rh Rh Rh Rh Rh Rh Rh Rh Rh Rh Rh Rh Rh Rh Rh Rh Rh Rh Rh Rh Rh Rh Rh Rh Rh Rh Rh Rh Rh Rh Rh Rh Rh Rh Rh Rh Rh Rh Rh Rh Rh Rh Rh Rh Rh Rh Rh Rh Rh Rh Rh Rh Rh Rh Rh Rh Rh Rh Rh Rh Rh Rh Rh Rh Rh Rh Rh Rh Rh Rh Rh Rh Rh Rh Rh Rh Rh Rh Rh Rh Rh Rh Rh Rh Rh Rh Rh Rh Rh Rh Rh Rh Ta", "lowest_form_A": [[0.95, 2.61, 1.15], [2.85, 0.88, 1.79], [2.85, 0.83, 24.38], [0.95, 2.54, 25.02], [0.95, 0.02, 26.21], [4.75, 2.61, 1.15], [6.65, 0.88, 1.79], [6.65, 0.83, 24.38], [4.75, 2.54, 25.02], [4.75, 0.02, 26.21], [2.85, 6.86, 1.15], [4.75, 5.13, 1.79], [4.75, 5.08, 24.38], [2.85, 6.79, 25.02], [2.85, 4.27, 26.21], [8.55, 2.61, 1.15], [10.45, 0.88, 1.79], [10.45, 0.83, 24.38], [8.55, 2.54, 25.02], [8.55, 0.02, 26.21], [6.65, 6.86, 1.15], [8.55, 5.13, 1.79], [8.55, 5.08, 24.38], [6.65, 6.79, 25.02], [6.65, 4.27, 26.21], [-0.95, 3.43, 2.71], [0.95, 1.71, 3.59], [2.85, 0.03, 4.39], [-0.96, 2.57, 5.27], [0.95, 0.88, 6.16], [0.95, 3.43, 6.95], [2.84, 1.73, 7.85], [0.95, 0.05, 8.72], [0.95, 2.58, 9.6], [2.78, 0.89, 10.47], [-0.92, 3.4, 11.36], [0.95, 4.28, 13.1], [-0.92, 3.36, 14.85], [2.79, 0.86, 15.72], [0.95, 2.55, 16.6], [-0.94, 4.23, 17.46], [2.84, 1.7, 18.33], [0.95, 3.38, 19.2], [0.95, 0.83, 20.01], [-0.95, 2.52, 20.9], [0.95, 4.22, 21.75], [0.95, 1.66, 22.57], [-0.95, 3.38, 23.46], [2.85, 3.43, 2.71], [4.75, 1.71, 3.59], [6.65, 0.03, 4.39], [2.85, 2.57, 5.27], [4.75, 0.88, 6.14], [4.75, 3.43, 6.94], [6.66, 1.74, 7.81], [4.75, 0.03, 8.67], [4.73, 2.59, 9.49], [6.64, 0.89, 10.35], [2.83, 3.4, 11.35], [4.76, 1.7, 11.91], [4.78, 4.24, 13.08], [4.75, 1.66, 14.28], [2.83, 3.36, 14.85], [6.65, 0.83, 15.8], [4.75, 2.55, 16.68], [2.84, 4.23, 17.46], [6.66, 1.7, 18.35], [4.76, 3.39, 19.22], [4.75, 0.83, 20.02], [2.85, 2.52, 20.9], [4.75, 4.22, 21.77], [4.75, 1.66, 22.58], [2.85, 3.38, 23.46], [0.95, 7.68, 2.7], [2.85, 5.96, 3.59], [4.75, 4.28, 4.39], [0.95, 6.82, 5.26], [2.85, 5.12, 6.15], [2.85, 7.69, 6.94], [4.75, 5.99, 7.81], [2.84, 4.27, 8.71], [2.84, 6.86, 9.48], [4.76, 5.14, 10.35], [0.95, 7.67, 11.3], [2.88, 5.95, 11.9], [2.89, 8.49, 13.08], [2.87, 5.92, 14.26], [0.95, 7.68, 14.86], [4.75, 5.08, 15.8], [2.84, 6.82, 16.68], [0.95, 8.51, 17.45], [4.74, 5.94, 18.35], [2.85, 7.64, 19.23], [2.85, 5.07, 20.01], [0.95, 6.77, 20.9], [2.85, 8.47, 21.78], [2.85, 5.9, 22.57], [0.95, 7.63, 23.46], [6.65, 3.43, 2.7], [8.55, 1.71, 3.59], [10.45, 0.02, 4.41], [6.65, 2.57, 5.26], [8.55, 0.87, 6.15], [8.56, 3.44, 6.94], [10.45, 1.73, 7.82], [8.56, 0.02, 8.71], [8.56, 2.61, 9.48], [10.45, 0.85, 10.38], [6.64, 3.43, 11.24], [8.52, 1.7, 11.9], [8.51, 4.24, 13.08], [8.53, 1.67, 14.26], [6.65, 3.39, 14.92], [10.45, 0.84, 15.77], [8.56, 2.57, 16.68], [6.67, 4.25, 17.48], [10.45, 1.7, 18.35], [8.56, 3.39, 19.23], [8.55, 0.82, 20.01], [6.65, 2.52, 20.91], [8.55, 4.22, 21.78], [8.55, 1.65, 22.57], [6.65, 3.38, 23.47], [4.75, 7.68, 2.7], [6.65, 5.96, 3.59], [8.55, 4.28, 4.39], [4.75, 6.82, 5.26], [6.66, 5.12, 6.14], [6.65, 7.68, 6.94], [8.56, 5.98, 7.85], [6.65, 4.28, 8.67], [6.67, 6.84, 9.49], [8.62, 5.14, 10.47], [4.76, 7.68, 11.24], [6.64, 5.95, 11.91], [6.62, 8.49, 13.08], [6.65, 5.91, 14.28], [4.75, 7.64, 14.92], [8.61, 5.11, 15.72], [6.65, 6.8, 16.68], [4.74, 8.5, 17.48], [8.56, 5.95, 18.33], [6.64, 7.64, 19.22], [6.65, 5.08, 20.02], [4.75, 6.77, 20.91], [6.65, 8.47, 21.77], [6.65, 5.91, 22.58], [4.75, 7.63, 23.47], [0.95, 1.71, 12.4]], "top_of_the_easiest_route_A": [[0.95, 2.61, 1.15], [2.85, 0.88, 1.79], [2.85, 0.83, 24.38], [0.95, 2.54, 25.02], [0.95, 0.02, 26.21], [4.75, 2.61, 1.15], [6.65, 0.88, 1.79], [6.65, 0.83, 24.38], [4.75, 2.54, 25.02], [4.75, 0.02, 26.21], [2.85, 6.86, 1.15], [4.75, 5.13, 1.79], [4.75, 5.08, 24.38], [2.85, 6.79, 25.02], [2.85, 4.27, 26.21], [8.55, 2.61, 1.15], [10.45, 0.88, 1.79], [10.45, 0.83, 24.38], [8.55, 2.54, 25.02], [8.55, 0.02, 26.21], [6.65, 6.86, 1.15], [8.55, 5.13, 1.79], [8.55, 5.08, 24.38], [6.65, 6.79, 25.02], [6.65, 4.27, 26.21], [-0.95, 3.43, 2.71], [0.96, 1.71, 3.59], [2.86, 0.03, 4.39], [-0.94, 2.58, 5.27], [0.96, 0.88, 6.15], [0.95, 3.44, 6.95], [2.85, 1.75, 7.82], [0.94, 0.05, 8.72], [0.95, 2.61, 9.54], [2.86, 0.88, 10.35], [-0.94, 3.45, 11.38], [1.01, 1.69, 12.07], [1.12, 4.41, 12.93], [2.76, 0.82, 15.7], [0.93, 2.51, 16.68], [-0.97, 4.23, 17.4], [2.84, 1.68, 18.36], [0.94, 3.4, 19.23], [0.94, 0.82, 20.01], [-0.96, 2.52, 20.9], [0.94, 4.22, 21.78], [0.94, 1.65, 22.58], [-0.95, 3.38, 23.47], [2.85, 3.44, 2.7], [4.75, 1.72, 3.58], [6.65, 0.03, 4.39], [2.86, 2.58, 5.26], [4.76, 0.89, 6.14], [4.76, 3.45, 6.94], [6.68, 1.75, 7.82], [4.78, 0.05, 8.66], [4.77, 2.61, 9.46], [6.7, 0.9, 10.39], [2.89, 3.44, 11.23], [4.74, 1.72, 11.88], [4.74, 4.25, 13.05], [4.71, 1.69, 14.26], [2.79, 3.35, 14.83], [6.53, 0.89, 15.87], [4.7, 2.57, 16.67], [2.85, 4.22, 17.48], [6.64, 1.69, 18.35], [4.74, 3.38, 19.23], [4.74, 0.82, 20.03], [2.84, 2.52, 20.91], [4.75, 4.22, 21.78], [4.75, 1.66, 22.58], [2.85, 3.38, 23.47], [0.95, 7.68, 2.7], [2.85, 5.96, 3.58], [4.76, 4.28, 4.39], [0.96, 6.83, 5.26], [2.85, 5.13, 6.14], [2.86, 7.7, 6.93], [4.76, 6.0, 7.8], [2.84, 4.29, 8.68], [2.84, 6.86, 9.45], [4.77, 5.13, 10.34], [0.94, 7.69, 11.36], [2.92, 6.0, 11.87], [2.9, 8.48, 13.06], [2.89, 5.94, 14.26], [0.93, 7.63, 14.82], [4.79, 5.1, 15.77], [2.86, 6.8, 16.68], [0.96, 8.45, 17.46], [4.75, 5.94, 18.36], [2.84, 7.62, 19.24], [2.85, 5.07, 20.02], [0.94, 6.76, 20.9], [2.84, 8.47, 21.78], [2.84, 5.9, 22.57], [0.95, 7.63, 23.47], [6.66, 3.43, 2.7], [8.56, 1.71, 3.59], [10.46, 0.03, 4.4], [6.66, 2.58, 5.26], [8.56, 0.88, 6.15], [8.56, 3.44, 6.95], [10.45, 1.75, 7.81], [8.56, 0.05, 8.71], [8.57, 2.6, 9.55], [10.44, 0.91, 10.39], [6.67, 3.44, 11.32], [8.54, 1.73, 12.18], [8.55, 4.33, 13.13], [8.47, 0.4, 14.43], [6.65, 3.44, 14.85], [10.52, 0.85, 15.81], [8.54, 2.47, 16.57], [6.62, 4.21, 17.47], [10.44, 1.68, 18.34], [8.54, 3.37, 19.2], [8.54, 0.83, 20.01], [6.64, 2.52, 20.9], [8.55, 4.22, 21.76], [8.55, 1.65, 22.57], [6.65, 3.38, 23.47], [4.75, 7.68, 2.7], [6.66, 5.96, 3.59], [8.56, 4.28, 4.4], [4.76, 6.83, 5.26], [6.66, 5.13, 6.15], [6.66, 7.69, 6.94], [8.56, 6.0, 7.84], [6.69, 4.29, 8.7], [6.68, 6.86, 9.5], [8.57, 5.15, 10.44], [4.74, 7.68, 11.18], [6.6, 5.95, 11.93], [6.44, 8.53, 12.94], [6.93, 6.19, 14.3], [4.77, 7.65, 14.9], [8.57, 4.99, 15.86], [6.62, 6.8, 16.73], [4.71, 8.48, 17.51], [8.54, 5.94, 18.35], [6.65, 7.64, 19.23], [6.65, 5.06, 20.02], [4.75, 6.76, 20.92], [6.65, 8.47, 21.78], [6.65, 5.9, 22.58], [4.75, 7.63, 23.47], [0.13, 2.42, 14.27]]}, "run_times": ["search for forms and paths on the learned potential PET-MAD, 28 runs (107 to 151 atoms): 2 to 3,156 s each on 8 vCPUs (AMD EPYC, AMD EPYC 9755, Intel Xeon).", "search for forms and paths on the learned potential PET-MAD, 4 runs (149 to 151 atoms): 41 to 3,849 s each on 16 vCPUs (AMD EPYC, AMD EPYC 9755, Intel Xeon).", "force constants on the learned potential PET-MAD, from which DFT's optimiser starts, 33 runs (149 to 151 atoms): 40 to 277 s each on 8 vCPUs (AMD EPYC, AMD EPYC 9755, Intel Xeon).", "r²SCAN relaxations of forms, paths and saddles in the DFT code, 36 runs (149 to 151 atoms): 18 to 219 s each on one H100.", "r²SCAN single point, with a search for lower electronic states, in the DFT code, 39 runs (107 to 151 atoms): 33 to 77 s each on one H100.", "PBEsol stresses of the perfect crystal, for its lattice, in the DFT code (1 atoms): 6 s on 16 vCPUs (AMD EPYC).", "PBEsol single point, with a search for lower electronic states, in the DFT code, 13 runs (149 to 151 atoms): 26 to 37 s each on one H100.", "RPBE stresses of the perfect crystal, for its lattice, in the DFT code (1 atoms): 5 s on 16 vCPUs (AMD EPYC).", "RPBE single point, with a search for lower electronic states, in the DFT code, 13 runs (149 to 151 atoms): 27 to 48 s each on one H100.", "r²SCAN single point, with a search for lower electronic states, in the DFT code, 2 runs (108 to 150 atoms): 39 to 61 s each on one H200.", "PBEsol single point, with a search for lower electronic states, in the DFT code (150 atoms): 33 s on one H200.", "RPBE single point, with a search for lower electronic states, in the DFT code (150 atoms): 27 s on one H200.", "r²SCAN relaxations of forms, paths and saddles in the DFT code, 8 runs (107 to 108 atoms): 324 to 1,545 s each on 8 vCPUs (AMD EPYC 9755, Intel Xeon, Intel Xeon Platinum 8259CL).", "PBEsol single point, with a search for lower electronic states, in the DFT code, 4 runs (107 to 108 atoms): 139 to 606 s each on 8 vCPUs (AMD EPYC, AMD EPYC 9755).", "RPBE single point, with a search for lower electronic states, in the DFT code, 4 runs (107 to 108 atoms): 259 to 507 s each on 8 vCPUs (AMD EPYC, AMD EPYC 9755)."]}